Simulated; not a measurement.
{"series": "Adsorption of the compounds MI4 on fluorinated monoclinic HfO₂(-111), with 18.3 F per nm²", "what_changes": "the central atom M", "about": "These values are gathered from the members' own records, and the series may have further members that aren't given here. A pair of members is compared in the methods that have both. The methods disagree on it if two put it in opposite orders, each by more than any stated margin, and it's otherwise too close to tell if one is within that margin. Signs are counted likewise. A percentage is null where the mean size is within the margin. Agreement between methods doesn't show that they're right.", "quantities": [{"quantity": "adsorption energy, in eV", "methods_and_checks": ["Plane-wave PAW DFT, with one adsorbate in a periodic slab's cell. A learned potential proposed the poses, r²SCAN+rVV10 relaxed the best, and the other functionals took its lowest structure, which they relaxed again on metals and left as it was elsewhere, so another form may be lower in them. Each value is for the lowest structure found in which the adsorbate stays whole, counted from the clean slab and the free adsorbate, and is negative for binding. A member that reacted in every start, or in effect in its lowest structure, is missing. Reactions weren't searched for and no barrier was calculated, so a member with no remark on a lower product may be only metastable too. Members can also differ in their cell, as each one's coverage shows, and unlike surfaces in their slab's thickness and in how fully they're ended."], "members": [{"member": "SiI4", "note": "0.8 per nm²; no bond to the surface; counted from a metastable form of the clean slab; its class is unchecked against measurements", "r²SCAN+rVV10": -0.6, "rev-vdW-DF2": -0.46, "RPBE-D3": -0.52, "HSE06-D3": -0.9, "ωB97M-V": -0.68}, {"member": "TiI4", "note": "0.8 per nm²; I bonded to the surface's Hf at 2.84 Å, with 1 I–Ti bond much stretched, with 3 Hf–F bonds of the slab opened; counted from a metastable form of the clean slab; its class is unchecked against measurements; its own record has a doubt", "r²SCAN+rVV10": -0.89, "rev-vdW-DF2": -0.52, "RPBE-D3": -0.33, "HSE06-D3": -1.37, "ωB97M-V": -1.04}, {"member": "HfI4", "note": "0.8 per nm²; I bonded to the surface's Hf at 2.96 Å, with 2 Hf–F bonds of the slab opened; counted from a metastable form of the clean slab; the search also met a lower product of a reaction, at -1.49 eV in r²SCAN+rVV10; its class is unchecked against measurements", "r²SCAN+rVV10": -1.0, "rev-vdW-DF2": -0.56, "RPBE-D3": -0.25, "HSE06-D3": -1.39, "ωB97M-V": -1.25}], "agreement": {"margin": 0.05, "all methods": {"on_each_member's_sign": {"agree": 3, "disagree": 0}, "on_each_pair's_order": {"agree": 0, "disagree": 3}}, "rev-vdW-DF2 against r²SCAN+rVV10": {"on_each_member's_sign": {"agree": 3, "disagree": 0}, "on_each_pair's_order": {"agree": 2, "disagree": 0, "too_close_to_tell": 1}, "mean_difference": 0.317, "mean_absolute_difference_as_percent_of_the_mean_size": 38.2, "mean_absolute_difference_in_changes_between_members_as_percent_of_their_mean_size": 75.0}, "RPBE-D3 against r²SCAN+rVV10": {"on_each_member's_sign": {"agree": 3, "disagree": 0}, "on_each_pair's_order": {"agree": 0, "disagree": 3}, "mean_difference": 0.463, "mean_absolute_difference_as_percent_of_the_mean_size": 55.8, "mean_absolute_difference_in_changes_between_members_as_percent_of_their_mean_size": 167.5}, "HSE06-D3 against r²SCAN+rVV10": {"on_each_member's_sign": {"agree": 3, "disagree": 0}, "on_each_pair's_order": {"agree": 2, "disagree": 0, "too_close_to_tell": 1}, "mean_difference": -0.39, "mean_absolute_difference_as_percent_of_the_mean_size": 47.0, "mean_absolute_difference_in_changes_between_members_as_percent_of_their_mean_size": 45.0}, "ωB97M-V against r²SCAN+rVV10": {"on_each_member's_sign": {"agree": 3, "disagree": 0}, "on_each_pair's_order": {"agree": 3, "disagree": 0}, "mean_difference": -0.16, "mean_absolute_difference_as_percent_of_the_mean_size": 19.3, "mean_absolute_difference_in_changes_between_members_as_percent_of_their_mean_size": 42.5}}}]}